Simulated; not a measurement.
{"subject": "Diffusion of N as an interstitial along the (011) twin boundary of NiSi (MnP type)", "series": ["Interstitials diffusing along the (011) twin boundary of NiSi (MnP type), in which the moving element changes", "Diffusion of N as an interstitial along grain boundaries of NiSi (MnP type), in which the boundary changes"], "method": "Plane-wave PAW r²SCAN, at a cutoff of 510 eV, with no spin–orbit coupling, zero-point energy, tunnelling or entropy. The periodic cell has 160 sites and one defect, 8.3 Å from its images. Its size is fixed, as are the atoms at its second boundary, 14.4 Å away. The perfect crystal's cell has 96 sites, and meshes that are about as dense. A learned potential proposed the defect's forms and the hops between them, some of several atoms at once, within about 4.5 Å of the boundary. An optimiser of ours then relaxed on r²SCAN's forces the forms that might be lowest, and the forms and saddles of the lowest routes, aiming at 0.03 eV/Å, on 6 k-points and with a Gaussian smearing of 0.25 eV. Those runs had no spin. Hops in which atoms pass from site to site in a ring round the cell, or that take an antisite about half its width from the rest of the defect, were left out. Each relaxed hop was traced from end to end, in steps that move no atom by more than about 1 Å, so a short one may have no points but its ends and its top. No frequencies were calculated. Each energy is a single point on 31 k-points, with a search for lower electronic states, extrapolated from a smearing of 0.15 eV. There the program solves a few k-points and interpolates to the rest, and the search's trials take a coarser mesh. The other methods are such single points on r²SCAN's deciding structures, on 31 k-points, scaled to their own volume of NiSi: PBEsol (480 eV, lengths × 0.9978) and RPBE (480 eV, lengths × 1.0162). Lengths, charges and moments are r²SCAN's. A route is a chain of hops that carries N on without end, at least partly along the named direction, and its migration barrier is its highest point over that defect's lowest form. Each migration barrier counts from the lowest state in its own cell, so where the boundary binds the mover it can have a higher one than the crystal and still carry more.", "known_errors": "In random cases without a gap, a second search, twice as hard and on another potential, changed the easiest direction's value by 0.03 eV on average (2% of the mean value), and by over 0.1 eV in 4 of 32, and the other direction's by 0.02 eV on average (1% of the mean value), and by over 0.1 eV in 3 of 32. In tests, mostly of metals' grain boundaries, a new search in a cell of about twice the area changed the easiest direction's value by 0.15 eV on average (8% of the mean value), and by over 0.1 eV in 7 of 12, and the other direction's by 0.13 eV on average (6% of the mean value), and by over 0.1 eV in 3 of 11. One ordered boundary or interface at 0 K isn't a real one, which is more disordered and has many routes.", "lab_check": "Too few measurements could be compared to pass or fail our migration barriers in conducting compounds. The mean error of r²SCAN was 1.56 eV for 3 loosely measured activation energies of guests in films of TiN (205% of their size, with all of ours too high). Such measurements disagree widely, and a film may have open gaps between its grains.", "clean_boundary": {"method": "r²SCAN", "crystal": "MnP type", "disorientation_deg": 62.13, "energy_J_m2": 0.279, "excess_volume_A": 0.04, "work_of_separation_J_m2": 3.16, "roomiest_hole_radius_A": 1.95, "roomiest_hole_radius_in_the_bulk_A": 1.93, "repeat_in_coincidence_cells": 1, "found_by": "A search of 854 trials on interatomic potentials, ranked by the learned PET-MAD, varied the grains' slide, the boundary's number of atoms and its repeat, at the crystal's composition. r²SCAN relaxed the lowest candidates, and this is the lowest of those that ended soundly, or the simplest that ties with it."}, "doubts": ["Some of these results are doubtful; see the notes after them."], "in_the_perfect_crystal": [{"defect": "N as an interstitial", "searched": {"PET-MAD": {"starts": 37, "forms": 4, "paths": 64}, "r²SCAN": {"forms": 4, "paths": 3, "further_tops_looked_at": 2}}, "forms": [{"form": "A", "N": {"neighbours_A": {"Si": [1.71, 1.82], "Ni": [1.93, 1.99, 1.99]}, "next_atom_beyond_those_A": 2.83, "Voronoi_volume_A3": 8.4, "Bader_charge_e": -2.02}, "over_the_lowest_form_eV": {"r²SCAN": 0.0}}, {"form": "B", "N": {"neighbours_A": {"Si": [1.8, 1.82, 1.82], "Ni": [1.92]}, "next_atom_beyond_those_A": 2.88, "Voronoi_volume_A3": 9.9, "Bader_charge_e": -2.26}, "atoms_between_sites": ["N", "Ni"], "host_atoms_well_off_their_sites": 1, "over_the_lowest_form_eV": {"r²SCAN": 0.19}}, {"form": "C", "N": {"neighbours_A": {"Si": [1.75, 1.78, 1.78], "Ni": [1.89]}, "next_atom_beyond_those_A": 2.66, "Voronoi_volume_A3": 8.9, "Bader_charge_e": -2.27}, "over_the_lowest_form_eV": {"r²SCAN": 0.26}}, {"form": "D", "N": {"neighbours_A": {"Si": [1.77, 1.85, 1.86], "Ni": [1.85, 2.11]}, "next_atom_beyond_those_A": 2.9, "Voronoi_volume_A3": 8.3, "Bader_charge_e": -2.2}, "over_the_lowest_form_eV": {"r²SCAN": 0.73}}], "main_hops": [{"hop": 1, "between_forms": ["C", "B"], "atoms_that_move_A": [["Ni", 1.32], ["N", 1.24]], "N_at_the_top": {"neighbours_A": {"Si": [1.8, 1.8], "Ni": [1.99, 1.99]}, "next_atom_beyond_those_A": 2.36, "Voronoi_volume_A3": 9.2, "Bader_charge_e": -1.99}, "top_over_its_two_ends_eV": {"r²SCAN": [0.53, 0.6]}, "top_over_the_lowest_form_eV": {"r²SCAN": 0.79}}, {"hop": 2, "between_forms": ["C", "D"], "atoms_that_move_A": [["N", 1.15]], "N_at_the_top": {"neighbours_A": {"Si": [1.7, 1.77], "Ni": [1.81]}, "next_atom_beyond_those_A": 2.24, "Voronoi_volume_A3": 9.2, "Bader_charge_e": -1.99}, "top_over_its_two_ends_eV": {"r²SCAN": [0.62, 0.14]}, "top_over_the_lowest_form_eV": {"r²SCAN": 0.87}}, {"hop": 3, "between_forms": ["B", "D"], "atoms_that_move_A": [["Ni", 1.87], ["N", 1.27]], "N_at_the_top": {"neighbours_A": {"Si": [1.74, 1.76], "Ni": [1.85, 1.93]}, "next_atom_beyond_those_A": 2.28, "Voronoi_volume_A3": 8.4, "Bader_charge_e": -2.06}, "top_over_its_two_ends_eV": {"r²SCAN": [0.7, 0.16]}, "top_over_the_lowest_form_eV": {"r²SCAN": 0.89}}], "lowest_route_in_any_direction": {"hops_in_a_repeat": 6, "repeat_A": 5.11, "highest_hop": 3, "migration_barrier_eV": {"r²SCAN": 0.89, "PBEsol": 0.74, "RPBE": 0.73}}}], "at_the_boundary": [{"defect": "N as an interstitial", "searched": {"PET-MAD": {"starts": 78, "forms": 22, "paths": 743}, "r²SCAN": {"forms": 20, "paths": 16, "further_tops_looked_at": 20}}, "forms": [{"form": "A", "N": {"height_A": 2.91, "neighbours_A": {"Si": [1.79, 1.8, 1.81], "Ni": [1.92]}, "next_atom_beyond_those_A": 2.97, "Voronoi_volume_A3": 9.9, "Bader_charge_e": -2.28}, "atoms_between_sites": ["N", "Ni"], "host_atoms_well_off_their_sites": 1, "over_the_lowest_form_eV": {"r²SCAN": 0.0}}, {"form": "B", "N": {"height_A": 1.62, "neighbours_A": {"Si": [1.73, 1.82], "Ni": [1.95, 2.05, 2.06]}, "next_atom_beyond_those_A": 2.66, "Voronoi_volume_A3": 8.9, "Bader_charge_e": -1.98}, "over_the_lowest_form_eV": {"r²SCAN": 0.26}}, {"form": "C", "N": {"height_A": 3.48, "neighbours_A": {"Si": [1.74, 1.76, 1.8], "Ni": [1.9]}, "next_atom_beyond_those_A": 2.73, "Voronoi_volume_A3": 9.0, "Bader_charge_e": -2.25}, "over_the_lowest_form_eV": {"r²SCAN": 0.34}}, {"form": "D", "N": {"height_A": 2.12, "neighbours_A": {"Si": [1.75, 1.77, 1.85], "Ni": [1.88]}, "next_atom_beyond_those_A": 2.69, "Voronoi_volume_A3": 9.1, "Bader_charge_e": -2.21}, "over_the_lowest_form_eV": {"r²SCAN": 0.39}}, {"form": "E", "N": {"height_A": 0.57, "neighbours_A": {"Si": [1.71, 1.74], "Ni": [1.86, 1.9]}, "next_atom_beyond_those_A": 2.78, "Voronoi_volume_A3": 9.2, "Bader_charge_e": -2.0}, "atoms_between_sites": ["N", "Ni"], "host_atoms_well_off_their_sites": 1, "over_the_lowest_form_eV": {"r²SCAN": 0.56}}, {"form": "F", "N": {"height_A": 1.96, "neighbours_A": {"Si": [1.77, 1.82, 1.86], "Ni": [1.86, 2.12]}, "next_atom_beyond_those_A": 2.96, "Voronoi_volume_A3": 8.4, "Bader_charge_e": -2.21}, "over_the_lowest_form_eV": {"r²SCAN": 0.74}}, {"form": "G", "N": {"height_A": 1.84, "neighbours_A": {"Si": [1.73, 1.76, 1.86], "Ni": [1.85]}, "next_atom_beyond_those_A": 2.73, "Voronoi_volume_A3": 9.1, "Bader_charge_e": -2.23}, "over_the_lowest_form_eV": {"r²SCAN": 0.75}}, {"form": "H", "N": {"height_A": 0.65, "neighbours_A": {"Si": [1.75, 1.76, 1.81], "Ni": [1.84]}, "next_atom_beyond_those_A": 2.75, "Voronoi_volume_A3": 8.9, "Bader_charge_e": -2.26}, "over_the_lowest_form_eV": {"r²SCAN": 0.77}}, {"form": "I", "N": {"height_A": 0.45, "neighbours_A": {"Si": [1.82, 1.84, 1.86], "Ni": [1.85, 2.08]}, "next_atom_beyond_those_A": 2.92, "Voronoi_volume_A3": 8.5, "Bader_charge_e": -2.18}, "over_the_lowest_form_eV": {"r²SCAN": 0.84}}, {"form": "J", "N": {"height_A": 0.8, "neighbours_A": {"Si": [1.74, 1.84, 1.91], "Ni": [2.03, 2.15]}, "next_atom_beyond_those_A": 2.52, "Voronoi_volume_A3": 8.7, "Bader_charge_e": -2.14}, "atoms_between_sites": ["N", "Si"], "host_atoms_well_off_their_sites": 1, "over_the_lowest_form_eV": {"r²SCAN": 0.84}}, {"form": "K", "N": {"height_A": 2.41, "neighbours_A": {"Si": [1.71, 1.75], "Ni": [1.86, 1.9]}, "next_atom_beyond_those_A": 2.71, "Voronoi_volume_A3": 9.3, "Bader_charge_e": -2.01}, "over_the_lowest_form_eV": {"r²SCAN": 0.86}}, {"form": "L", "N": {"height_A": 3.7, "neighbours_A": {"Si": [1.78, 1.84, 1.86], "Ni": [1.86, 2.13]}, "next_atom_beyond_those_A": 2.98, "Voronoi_volume_A3": 8.4, "Bader_charge_e": -2.2}, "over_the_lowest_form_eV": {"r²SCAN": 0.94}}, {"form": "M", "N": {"height_A": 0.14, "neighbours_A": {"Si": [1.81, 1.81, 2.07], "Ni": [1.83, 1.83]}, "next_atom_beyond_those_A": 2.85, "Voronoi_volume_A3": 8.5, "Bader_charge_e": -2.1}, "over_the_lowest_form_eV": {"r²SCAN": 1.05}}], "main_hops": [{"hop": 1, "between_forms": ["G", "D"], "atoms_that_move_A": [["N", 0.71]], "N_at_the_top": {"height_A": 1.85, "neighbours_A": {"Si": [1.7, 1.73], "Ni": [1.82]}, "next_atom_beyond_those_A": 2.29, "Voronoi_volume_A3": 9.6, "Bader_charge_e": -2.03}, "top_over_its_two_ends_eV": {"r²SCAN": [0.16, 0.53]}, "top_over_the_lowest_form_eV": {"r²SCAN": 0.91}}, {"hop": 2, "between_forms": ["F", "C"], "atoms_that_move_A": [["N", 2.45], ["Ni", 0.84]], "N_at_the_top": {"height_A": 2.85, "neighbours_A": {"Si": [1.81, 1.84, 1.89], "Ni": [1.83, 1.84]}, "next_atom_beyond_those_A": 3.0, "Voronoi_volume_A3": 8.0, "Bader_charge_e": -2.25}, "top": "A saddle that converged only to 0.24 eV/Å.", "top_over_its_two_ends_eV": {"r²SCAN": [0.32, 0.72]}, "top_over_the_lowest_form_eV": {"r²SCAN": 1.06}}, {"hop": 3, "between_forms": ["L", "C"], "atoms_that_move_A": [["N", 0.98]], "N_at_the_top": {"height_A": 3.69, "neighbours_A": {"Si": [1.71, 1.75], "Ni": [1.81]}, "next_atom_beyond_those_A": 2.26, "Voronoi_volume_A3": 9.3, "Bader_charge_e": -1.97}, "top_over_its_two_ends_eV": {"r²SCAN": [0.18, 0.78]}, "top_over_the_lowest_form_eV": {"r²SCAN": 1.12}}, {"hop": 4, "between_forms": ["I", "B"], "atoms_that_move_A": [["N", 1.43]], "N_at_the_top": {"height_A": 0.92, "neighbours_A": {"Si": [1.73, 1.8], "Ni": [1.85, 2.11]}, "next_atom_beyond_those_A": 2.43, "Voronoi_volume_A3": 9.4, "Bader_charge_e": -1.9}, "top_over_its_two_ends_eV": {"r²SCAN": [0.34, 0.92]}, "top_over_the_lowest_form_eV": {"r²SCAN": 1.18}}, {"hop": 5, "between_forms": ["H", "M"], "atoms_that_move_A": [["N", 1.32]], "N_at_the_top": {"height_A": 0.31, "neighbours_A": {"Si": [1.75, 1.76, 2.26], "Ni": [1.85, 1.94]}, "next_atom_beyond_those_A": 2.8, "Voronoi_volume_A3": 8.6, "Bader_charge_e": -2.05}, "top_over_its_two_ends_eV": {"r²SCAN": [0.43, 0.15]}, "top_over_the_lowest_form_eV": {"r²SCAN": 1.2}}, {"hop": 6, "between_forms": ["M", "E"], "atoms_that_move_A": [["Ni", 1.28], ["N", 0.85]], "N_at_the_top": {"height_A": 0.1, "neighbours_A": {"Si": [1.8, 1.86, 1.95], "Ni": [1.82, 1.82]}, "next_atom_beyond_those_A": 2.97, "Voronoi_volume_A3": 8.1, "Bader_charge_e": -2.19}, "top_over_its_two_ends_eV": {"r²SCAN": [0.17, 0.66]}, "top_over_the_lowest_form_eV": {"r²SCAN": 1.22}}, {"hop": 7, "between_forms": ["K", "L"], "atoms_that_move_A": [["N", 1.76], ["Ni", 0.89]], "N_at_the_top": {"height_A": 3.22, "neighbours_A": {"Si": [1.75, 1.78, 2.23], "Ni": [1.83, 1.84]}, "next_atom_beyond_those_A": 2.79, "Voronoi_volume_A3": 8.3, "Bader_charge_e": -2.09}, "top_over_its_two_ends_eV": {"r²SCAN": [0.4, 0.31]}, "top_over_the_lowest_form_eV": {"r²SCAN": 1.26}}, {"hop": 8, "between_forms": ["J", "I"], "atoms_that_move_A": [["N", 1.44], ["Ni", 1.07], ["Si", 0.96]], "N_at_the_top": {"height_A": 0.67, "neighbours_A": {"Si": [1.72, 1.81], "Ni": [1.99]}, "next_atom_beyond_those_A": 2.28, "Voronoi_volume_A3": 9.2, "Bader_charge_e": -2.0}, "top_over_its_two_ends_eV": {"r²SCAN": [0.64, 0.65]}, "top_over_the_lowest_form_eV": {"r²SCAN": 1.48}}], "lowest_route_along_[100]": {"hops_in_a_repeat": 6, "repeat_A": {"[100]": 5.11, "[01-1]": 0.0}, "highest_hop": 7, "migration_barrier_eV": {"r²SCAN": 1.26, "PBEsol": 1.08, "RPBE": 1.06}}, "lowest_route_along_[01-1]": {"hops_in_a_repeat": 12, "repeat_A": {"[100]": 5.11, "[01-1]": 6.5}, "highest_hop": 8, "migration_barrier_eV": {"r²SCAN": 1.48, "PBEsol": 1.3, "RPBE": 1.2}}}], "result": {"in the perfect crystal": {"migration_barrier_eV": {"r²SCAN": 0.89, "PBEsol": 0.74, "RPBE": 0.73}}, "along [100]": {"migration_barrier_eV": {"r²SCAN": 1.26, "PBEsol": 1.08, "RPBE": 1.06}}, "along [01-1]": {"migration_barrier_eV": {"r²SCAN": 1.48, "PBEsol": 1.3, "RPBE": 1.2}}, "segregation_energy_eV_negative_if_bound": {"r²SCAN": -0.48, "PBEsol": -0.41, "RPBE": -0.42}, "easiest_top_over_the_lowest_state_in_the_perfect_crystal_eV": {"r²SCAN": 0.77, "PBEsol": 0.67, "RPBE": 0.64}, "easiest_direction_less_the_perfect_crystal_eV": {"r²SCAN": 0.37, "PBEsol": 0.34, "RPBE": 0.32}, "agreement": "The methods agree on the sign. In r²SCAN, PBEsol and RPBE the migration barrier is higher along the boundary. They span 0.05 eV, or 14% of the largest.", "with_the_segregation_energy_counted": {"about": "That difference plus the segregation energy is the change in the activation energy of the flux that this defect carries, while it's dilute and in equilibrium with the perfect crystal. A strongly bound one soon fills its sites, and then gains less. Another defect may carry more.", "easiest_direction_less_the_perfect_crystal_eV": {"r²SCAN": -0.11, "PBEsol": -0.07, "RPBE": -0.09}, "agreement": "The methods agree on the sign. In r²SCAN, PBEsol and RPBE that flux has a lower activation energy along the boundary. They span 0.04 eV, or 36% of the largest."}, "log10_rates": {"about": "The common logarithm of (kT/h) exp(−E/kT), per second, with that migration barrier as E. The prefactor is assumed, and entropies and correlation are left out, so it may be off by a few powers of ten. It's for a defect that is already there.", "at_100_C": {"easiest direction": {"r²SCAN": -4.1, "PBEsol": -1.7, "RPBE": -1.4, "spread": 2.7}, "perfect crystal": {"r²SCAN": 0.9, "PBEsol": 2.9, "RPBE": 3.0, "spread": 2.1}}, "at_400_C": {"easiest direction": {"r²SCAN": 3.7, "PBEsol": 5.1, "RPBE": 5.2, "spread": 1.5}, "perfect crystal": {"r²SCAN": 6.5, "PBEsol": 7.6, "RPBE": 7.7, "spread": 1.2}}}}, "structures": {"of": "N as an interstitial, at the boundary, relaxed in r²SCAN", "cell_A": [[5.111, 6.4961, 0.0], [-5.111, 6.4961, 0.0], [0.0, 0.0, 28.746]], "boundary_at_z_A": 14.37, "symbols": "Ni Ni Ni Ni Si Si Si Si Si Si Si Si Ni Ni Ni Ni Si Si Si Si Si Si Si Si Ni Ni Ni Ni Si Si Si Si Ni Ni Ni Ni Si Si Si Si Ni Ni Ni Ni Si Si Si Si Ni Ni Ni Ni Si Si Si Si Ni Ni Ni Ni Si Si Si Si Ni Ni Ni Ni Si Si Si Si Ni Ni Ni Ni Si Si Si Si Ni Ni Ni Ni Si Si Si Si Ni Ni Ni Ni Ni Ni Ni Ni Si Si Si Si Ni Ni Ni Ni Si Si Si Si Ni Ni Ni Ni Si Si Si Si Ni Ni Ni Ni Si Si Si Si Ni Ni Ni Ni Si Si Si Si Ni Ni Ni Ni Si Si Si Si Ni Ni Ni Ni Si Si Si Si Ni Ni Ni Ni Si Si Si Si Ni Ni Ni Ni N", "lowest_form_A": [[1.28, 5.98, 0.0], [3.83, 2.73, 0.0], [3.83, 5.33, 0.0], [1.28, 2.09, 0.0], [4.71, 0.76, 0.95], [0.4, 4.01, 0.95], [2.26, 5.54, 1.96], [2.85, 2.29, 1.96], [4.82, 2.29, 26.79], [0.29, 5.54, 26.79], [2.96, 0.76, 27.8], [2.15, 4.01, 27.8], [1.28, 12.48, 0.0], [3.83, 9.23, 0.0], [3.83, 11.83, 0.0], [1.28, 8.58, 0.0], [4.71, 7.26, 0.95], [0.4, 10.51, 0.95], [2.26, 12.04, 1.96], [2.85, 8.79, 1.96], [4.82, 8.79, 26.79], [0.29, 12.04, 26.79], [2.96, 7.26, 27.8], [2.15, 10.51, 27.8], [1.22, 0.96, 2.68], [3.89, 4.21, 2.68], [3.8, 0.41, 3.06], [1.32, 3.66, 3.06], [0.35, 5.59, 3.84], [4.77, 2.34, 3.84], [2.92, 3.98, 4.78], [2.2, 0.73, 4.78], [3.88, 5.92, 5.58], [1.25, 2.68, 5.58], [3.79, 2.09, 5.92], [1.32, 5.34, 5.93], [4.75, 4.03, 6.65], [0.39, 0.78, 6.65], [2.94, 5.63, 7.66], [2.19, 2.38, 7.67], [1.25, 4.34, 8.45], [3.86, 1.08, 8.6], [1.32, 0.48, 8.72], [3.81, 3.71, 8.73], [4.79, 5.65, 9.54], [0.4, 2.47, 9.62], [2.32, 4.13, 10.47], [2.51, 1.05, 10.55], [1.54, 6.07, 11.24], [3.87, 2.68, 11.26], [3.86, 5.48, 11.66], [1.25, 2.59, 11.84], [-0.28, 4.31, 12.47], [4.78, 0.84, 12.37], [2.22, 5.78, 13.39], [2.94, 2.55, 13.42], [3.83, 0.64, 14.39], [1.2, 3.86, 14.2], [1.25, 1.28, 14.49], [3.82, 4.45, 14.42], [0.37, 5.77, 15.31], [4.69, 2.52, 15.38], [2.86, 0.98, 16.39], [2.21, 4.19, 16.26], [3.84, 5.55, 17.06], [1.2, 2.28, 17.11], [1.29, 6.08, 17.43], [3.76, 2.87, 17.48], [4.75, 0.93, 18.23], [0.35, 4.16, 18.24], [2.17, 2.52, 19.2], [2.9, 5.77, 19.17], [1.22, 0.57, 19.99], [3.85, 3.82, 19.98], [1.3, 4.41, 20.32], [3.78, 1.16, 20.32], [0.35, 2.46, 21.09], [4.72, 5.71, 21.1], [2.18, 0.82, 22.06], [2.9, 4.07, 22.06], [3.86, 2.12, 22.83], [1.23, 5.37, 22.84], [3.79, 5.95, 23.18], [1.3, 2.7, 23.17], [0.36, 0.75, 23.97], [4.74, 4.0, 23.96], [2.9, 2.35, 24.91], [2.2, 5.6, 24.91], [3.87, 0.42, 25.68], [1.24, 3.67, 25.68], [1.34, 0.97, 26.07], [3.77, 4.21, 26.07], [1.22, 7.46, 2.68], [3.9, 10.71, 2.68], [3.8, 6.91, 3.07], [1.32, 10.16, 3.07], [0.35, 12.09, 3.82], [4.78, 8.84, 3.82], [2.94, 10.47, 4.78], [2.18, 7.22, 4.78], [3.88, 12.42, 5.58], [1.25, 9.17, 5.58], [3.81, 8.57, 5.89], [1.33, 11.82, 5.89], [4.76, 10.53, 6.69], [0.34, 7.28, 6.7], [2.94, 12.16, 7.66], [2.23, 8.86, 7.64], [1.24, 10.81, 8.33], [3.92, 7.57, 8.37], [1.32, 6.98, 8.73], [3.84, 10.28, 8.77], [4.77, 12.19, 9.65], [0.42, 8.92, 9.56], [2.21, 10.52, 10.33], [3.02, 7.34, 10.42], [1.2, 12.44, 11.3], [3.91, 9.16, 11.23], [2.47, 10.68, 12.45], [1.33, 8.64, 11.65], [0.18, 10.53, 12.5], [4.9, 7.42, 12.43], [2.15, 12.49, 13.5], [2.94, 8.87, 13.53], [3.85, 7.03, 14.43], [1.22, 10.27, 14.51], [1.23, 7.65, 14.34], [3.77, 10.98, 14.58], [0.4, 12.27, 15.38], [4.71, 9.05, 15.39], [2.81, 7.48, 16.36], [2.22, 10.75, 16.43], [3.89, 12.04, 17.11], [1.2, 8.82, 17.1], [1.3, 12.62, 17.5], [3.78, 9.35, 17.49], [4.73, 7.41, 18.24], [0.31, 10.69, 18.26], [2.16, 9.03, 19.19], [2.91, 12.27, 19.2], [1.22, 7.07, 19.98], [3.86, 10.32, 19.98], [1.3, 10.9, 20.34], [3.77, 7.65, 20.32], [0.35, 8.95, 21.1], [4.74, 12.2, 21.1], [2.18, 7.31, 22.06], [2.91, 10.57, 22.06], [3.86, 8.62, 22.83], [1.23, 11.87, 22.83], [3.79, 12.45, 23.18], [1.31, 9.2, 23.17], [0.36, 7.25, 23.97], [4.73, 10.5, 23.97], [2.9, 8.84, 24.91], [2.2, 12.09, 24.91], [3.87, 6.91, 25.68], [1.24, 10.16, 25.68], [1.34, 7.46, 26.07], [3.77, 10.71, 26.07], [4.77, -0.72, 11.47]], "top_of_the_easiest_route_A": [[1.28, 5.98, 0.0], [3.83, 2.73, 0.0], [3.83, 5.33, 0.0], [1.28, 2.09, 0.0], [4.71, 0.76, 0.95], [0.4, 4.01, 0.95], [2.26, 5.54, 1.96], [2.85, 2.29, 1.96], [4.82, 2.29, 26.79], [0.29, 5.54, 26.79], [2.96, 0.76, 27.8], [2.15, 4.01, 27.8], [1.28, 12.48, 0.0], [3.83, 9.23, 0.0], [3.83, 11.83, 0.0], [1.28, 8.58, 0.0], [4.71, 7.26, 0.95], [0.4, 10.51, 0.95], [2.26, 12.04, 1.96], [2.85, 8.79, 1.96], [4.82, 8.79, 26.79], [0.29, 12.04, 26.79], [2.96, 7.26, 27.8], [2.15, 10.51, 27.8], [1.22, 0.96, 2.68], [3.89, 4.21, 2.68], [3.79, 0.41, 3.07], [1.31, 3.66, 3.06], [0.34, 5.59, 3.83], [4.77, 2.34, 3.83], [2.92, 3.97, 4.77], [2.19, 0.72, 4.78], [3.86, 5.92, 5.57], [1.24, 2.68, 5.56], [3.8, 2.08, 5.92], [1.31, 5.33, 5.91], [4.73, 4.03, 6.68], [0.34, 0.8, 6.62], [2.91, 5.65, 7.65], [2.2, 2.38, 7.63], [1.25, 4.32, 8.41], [3.86, 1.05, 8.53], [1.26, 0.51, 8.67], [3.78, 3.73, 8.76], [4.7, 5.69, 9.52], [0.37, 2.43, 9.58], [2.21, 4.08, 10.51], [2.72, 0.83, 10.46], [1.32, 6.06, 11.34], [3.86, 2.68, 11.27], [3.65, 5.54, 11.61], [1.34, 2.22, 11.69], [0.46, 4.08, 12.5], [5.01, 1.01, 12.51], [2.21, 5.73, 13.5], [2.98, 2.48, 13.42], [3.84, 0.49, 14.35], [1.34, 3.73, 14.48], [1.28, 1.12, 14.25], [3.86, 4.38, 14.49], [0.42, 5.72, 15.36], [4.74, 2.45, 15.35], [2.82, 0.93, 16.3], [2.27, 4.22, 16.42], [3.92, 5.53, 17.1], [1.24, 2.29, 17.11], [1.32, 6.08, 17.49], [3.81, 2.82, 17.45], [4.75, 0.89, 18.23], [0.35, 4.16, 18.26], [2.2, 2.51, 19.19], [2.94, 5.76, 19.2], [1.25, 0.55, 19.99], [3.88, 3.8, 19.98], [1.33, 4.39, 20.33], [3.8, 1.14, 20.32], [0.37, 2.44, 21.1], [4.76, 5.69, 21.1], [2.2, 0.81, 22.06], [2.93, 4.06, 22.06], [3.88, 2.11, 22.83], [1.24, 5.36, 22.83], [3.8, 5.94, 23.17], [1.32, 2.7, 23.17], [0.37, 0.75, 23.97], [4.75, 3.99, 23.97], [2.9, 2.35, 24.91], [2.21, 5.59, 24.91], [3.87, 0.42, 25.68], [1.24, 3.66, 25.68], [1.34, 0.96, 26.07], [3.78, 4.21, 26.07], [1.22, 7.46, 2.68], [3.89, 10.71, 2.68], [3.79, 6.91, 3.07], [1.32, 10.16, 3.07], [0.34, 12.09, 3.84], [4.76, 8.84, 3.82], [2.92, 10.48, 4.78], [2.17, 7.22, 4.78], [3.87, 12.42, 5.59], [1.23, 9.17, 5.58], [3.77, 8.59, 5.89], [1.31, 11.83, 5.92], [4.75, 10.52, 6.68], [0.36, 7.27, 6.71], [2.93, 12.14, 7.68], [2.19, 8.9, 7.65], [1.22, 10.84, 8.4], [3.87, 7.6, 8.41], [1.33, 7.02, 8.77], [3.84, 10.26, 8.78], [4.87, 12.15, 9.65], [0.38, 8.97, 9.58], [2.28, 10.63, 10.41], [2.88, 7.44, 10.5], [0.79, 12.68, 11.49], [3.91, 9.34, 11.31], [4.16, 12.03, 11.98], [1.37, 8.95, 11.71], [0.07, 10.68, 12.48], [4.64, 7.56, 12.5], [2.19, 12.19, 13.36], [2.97, 9.01, 13.48], [3.83, 7.02, 14.48], [1.29, 10.28, 14.32], [1.31, 7.67, 14.47], [3.85, 10.9, 14.45], [0.42, 12.24, 15.35], [4.75, 8.97, 15.38], [2.88, 7.46, 16.42], [2.27, 10.67, 16.33], [3.89, 12.02, 17.07], [1.22, 8.76, 17.11], [1.33, 12.56, 17.47], [3.8, 9.33, 17.5], [4.79, 7.4, 18.25], [0.36, 10.63, 18.23], [2.19, 9.0, 19.2], [2.93, 12.24, 19.18], [1.25, 7.05, 19.99], [3.88, 10.3, 19.99], [1.32, 10.89, 20.32], [3.8, 7.64, 20.33], [0.37, 8.94, 21.09], [4.75, 12.18, 21.1], [2.2, 7.31, 22.06], [2.92, 10.55, 22.06], [3.88, 8.6, 22.84], [1.24, 11.86, 22.84], [3.8, 12.44, 23.18], [1.32, 9.19, 23.17], [0.37, 7.24, 23.97], [4.75, 10.49, 23.97], [2.9, 8.84, 24.91], [2.21, 12.09, 24.92], [3.87, 6.91, 25.68], [1.24, 10.16, 25.68], [1.34, 7.46, 26.07], [3.78, 10.71, 26.07], [2.52, -0.8, 11.16]]}, "notes_on_the_results": {"doubts": ["For N as an interstitial, at the boundary: its lowest form also has Ni of the clean cell over 0.7 Å from any site, as when the guest pushes an atom aside or takes its place. Its routes don't pass that form, so its barriers assume equilibrium between the forms, and leaving it may take more."]}, "run_times": ["search for forms and paths on the learned potential PET-MAD, 2 runs (161 atoms): 54 to 4,403 s each on 16 vCPUs (AMD EPYC, Intel Xeon).", "r²SCAN relaxations of forms, paths and saddles in the DFT code, 39 runs (97 to 161 atoms): 86 to 4,973 s each on 8 vCPUs (AMD EPYC, Intel Xeon).", "search for forms and paths on the learned potential PET-MAD, 17 runs (97 to 161 atoms): 2 to 2,083 s each on 8 vCPUs (AMD EPYC).", "r²SCAN relaxations of forms, paths and saddles in the DFT code, 25 runs (161 atoms): 9 to 61 s each on one H100.", "force constants on the learned potential PET-MAD, from which DFT's optimiser starts, 13 runs (161 atoms): 35 to 50 s each on 8 vCPUs (AMD EPYC).", "r²SCAN single point, with a search for lower electronic states, in the DFT code, 21 runs (161 atoms): 45 to 71 s each on one H100.", "PBEsol stresses of the perfect crystal, for its lattice, in the DFT code (8 atoms): 54 s on 16 vCPUs (AMD EPYC).", "PBEsol single point, with a search for lower electronic states, in the DFT code, 4 runs (160 to 161 atoms): 24 to 43 s each on one H100.", "RPBE stresses of the perfect crystal, for its lattice, in the DFT code (8 atoms): 49 s on 16 vCPUs (AMD EPYC).", "RPBE single point, with a search for lower electronic states, in the DFT code, 4 runs (160 to 161 atoms): 25 to 30 s each on one H100.", "r²SCAN single point, with a search for lower electronic states, in the DFT code (160 atoms): 2,246 s on 16 vCPUs (Intel Xeon).", "r²SCAN single point, with a search for lower electronic states, in the DFT code, 8 runs (96 to 97 atoms): 354 to 2,541 s each on 8 vCPUs (AMD EPYC, Intel Xeon).", "PBEsol single point, with a search for lower electronic states, in the DFT code, 4 runs (96 to 97 atoms): 261 to 326 s each on 8 vCPUs (AMD EPYC).", "RPBE single point, with a search for lower electronic states, in the DFT code, 4 runs (96 to 97 atoms): 272 to 700 s each on 8 vCPUs (AMD EPYC, Intel Xeon)."]}